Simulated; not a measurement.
{"formula": "La8P3S5", "space_group": "R-3m", "property": "orbital make-up of the electronic states", "method": {"name": "r²SCAN+rVV10, with Löwdin's projections of the states", "program": "our DFT code", "known_error": "In our tests on 61 crystals, our DFT code and VASP agreed within 0.05 eV on a centre and 1 point on a share nine times in ten, but another choice of orbitals often changes a share by 10 to 60% of itself, and typically moves a centre by 0.1 eV, or by 0.3 for an early metal's d and 0.7 for a metal's p."}, "notes": ["Our DFT code projects the states on free atoms' orbitals, made orthogonal by Löwdin's method, and our own script averages over energy, so counts and shares are approximate.", "A shell's centre is the mean energy of the middle 80% of its filled states, over all its element's atoms, and its marks are the means around their 10% and 90% points. Its count includes its share of the bonds, so a formally empty shell has one too.", "Energies are from the Fermi level, and states are counted down to −12 eV, or −17 for La 5d, P 3p and S 3p. A shell may have gaps between its marks, so its centre is a mean and needn't be a level. Weight in a distant band can pull a mark far out, and the centre too.", "Densities of states are of both spins, and are converged to about 5%, except beside narrow peaks and in dips. Those at the Fermi level are averaged over about 0.1 eV, so beside a steep edge they take in its tail.", "The rest of the states lies in shells that aren't named, such as most elements' outer s, or in no orbital, as between the atoms. Most metals' empty p shells aren't projected on, so their neighbours' counts and shares take in part of that weight.", "The d shell of La is wide enough to take in part of the neighbours' states, so its weight in the filled states and at the Fermi level can be too high.", "The f shell of La is empty in the free atom, so its count is mixed in from other states, and its weight in the filled states and at the Fermi level depends much on the projection."], "structure": {"cell": {"a": 8.401, "c": 20.541}, "sites": [["La", "6c", 0, 0, 0.2484], ["La", "18h", 0.1654, 0.8346, 0.0847], ["P", "9d", 0.5, 0, 0.5], ["S", "3a", 0, 0, 0], ["S", "3b", 0, 0, 0.5], ["S", "9e", 0.5, 0, 0]], "relaxed_in": "r²SCAN+rVV10", "starting_structure": "a guess, made by putting other elements into another crystal's structure, and relaxing or resizing it with learned potentials"}, "values": {"filled_shells": {"La 5d": {"electrons_per_atom": 2.0, "centre_eV": null, "lower_mark_eV": null, "upper_mark_eV": -0.4}, "La 4f": {"electrons_per_atom": 0.2, "centre_eV": -2.5, "lower_mark_eV": -4.9, "upper_mark_eV": -0.2}, "P 3p": {"electrons_per_atom": 3.7, "centre_eV": -2.66, "lower_mark_eV": -3.4, "upper_mark_eV": -2.3}, "S 3p": {"electrons_per_atom": 4.5, "centre_eV": -4.47, "lower_mark_eV": -5.1, "upper_mark_eV": -3.6}}, "states_at_the_fermi_level_per_eV_per_atom": 0.33, "mean_states_per_eV_per_atom_in_ranges_from_the_fermi_level": {"−1.5 to 0 eV": 0.21, "−0.3 to 0 eV": 0.36, "0 to 0.3 eV": 0.44, "0 to 1.5 eV": 0.7}, "shares_at_the_fermi_level_percent": {"La 5d": 73, "La 4f": 14, "S 3p": 4, "P 3p": 3, "the rest": 5}, "states_at_the_fermi_level_per_eV_per_atom_of_its_element": {"La 5d": 0.49, "La 4f": 0.093, "P 3p": 0.059, "S 3p": 0.047}}, "ground_state": {"method": "r²SCAN+rVV10", "program": "our DFT code", "energy_above_hull_meV_per_atom": 1, "magnetic_order": "none"}, "notes_on_the_results": {"notes": ["Part of La 5d lies far down, among the s bands, which pull its lower mark down to −9.1 eV, and can pull its centre too, which comes out at −3.32 eV, so neither is given as a value.", "Within 1.5 eV of the Fermi level the density of states, per eV and atom and averaged over about 0.1 eV, is highest (1.24) at the upper end of that range. Within 1.5 eV of the Fermi level it is lowest (0.015) at the lower end of that range."]}, "run_times": {"this_property": ["Our DFT code, r²SCAN+rVV10 single point with density of states (16 atoms, 5×5×5 k-mesh, 10×10×10 k-mesh for the density of states): 49 s on 16 vCPUs (AMD EPYC)."]}}